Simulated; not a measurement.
{"formula": "Sc12Ni6Cu", "space_group": "Im-3", "property": "magnetic ground state among collinear orders", "method": {"name": "r²SCAN", "program": "dft", "known_error": "On metals with no moment on V to Ni or in an f shell in our tests, it told rightly whether a magnet has a net moment or is an antiferromagnet in 4 of 7, gave moments to 7 of 18 that have no magnetic order, and made weak magnets' moments several times too large. Its competing phases and elements may have used any of our builds. Put on one zero, their energies agreed within 0.13 meV per atom in nine of ten, but about one magnetic run in fifty ended in another state."}, "notes": ["The moments are spins alone, and a site's is that within a sphere whose radius is about 0.4 of its atom's shortest bond."], "caution": "Some of these results are doubtful; see the notes after them.", "values": {"magnetic_order": "ferromagnetic", "kind_of_order_is_decided_in_this_method": false, "net_moment_μB_per_formula_unit": 3.25, "magnetisation_T": 0.11, "site_moments_μB": {"Sc": 0.09, "Ni": 0.04, "Cu": 0.07}, "spin_polarisation_at_fermi_level_percent": -35, "list_of_orders": [{"order": "parallel spins", "energy_meV_per_magnetic_atom": 0}, {"order": "no moments", "energy_meV_per_magnetic_atom": 3.8}]}, "structure": {"cell": {"a": 8.93}, "sites": [["Sc", "24g", 0, 0.1858, 0.295], ["Ni", "12e", 0.1316, 0, 0.5], ["Cu", "2a", 0, 0, 0]], "relaxed_in": "r²SCAN", "starting_structure": "a guess, made by putting other elements into a known structure and scaling its cell"}, "ground_state": {"method": "r²SCAN", "program": "dft", "energy_above_hull_meV_per_atom": 58}, "notes_on_the_results": {"notes": ["By their coarse meshes of k-points, the list's energies can be several meV off.", "The polarisation is averaged over about 0.1 eV, and is negative since it favours the minority spin.", "The magnetic order is undecided, since the lowest states are too close to rank with confidence. One of them has no moments, and the values are for another. DFT often gives a metal weak moments that the real one lacks, so this one's may not be real.", "No state is clearly lower than this one, of those found from seven collinear starts. The list's distances and energies, per Sc or Ni or Cu atom, are from rougher runs with fewer k-points, on the structure relaxed from parallel spins. With the full k-points, and relaxed only where that promised a gain, the best other state lies 3.7 meV per Sc or Ni or Cu atom higher. One rougher run, whose opposed spins are slight within the atomic spheres, ended 2.2 meV per Sc or Ni or Cu atom above parallel spins, and isn't counted among the other states."]}}